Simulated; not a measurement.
{"property": "segregation of a dopant, solute or vacancy to a planar fault", "host": "TaSi2", "host_structure": "C40", "fault": "stacking fault on (0 0 0 1), with a shift of 1/6[2 -1 -1 0]", "guest": "Mg on a site of Ta", "series": ["Guests on sites of Ta at the stacking fault on (0 0 0 1), with a shift of 1/6[2 -1 -1 0] in C40 TaSi2"], "definition": "A segregation energy is that of the cell with the guest at a site, less that with it at the reference, 12.1 Å from the fault's middle. A negative one means that the fault binds the guest.", "method": "r²SCAN, with plane waves and PAW, in a fixed periodic cell of 144 sites, in which the faults lie 26 Å apart and the guest 9.6 Å from its images. The learned potential PET-MAD, which knows no charge, relaxed 15 starts, with the guest or its neighbours pushed off each site. r²SCAN relaxed every atom, from each ideal site, keeping each start's symmetry. The plane waves faded out smoothly about a cutoff of 330 eV, with Gaussian smearing of 0.2 eV, and energies are taken to zero width. It was relaxed on 3×3×1 k-points, and its energy is on 8×8×2. The DFT code's search for lower electronic states ran on each final structure, on the coarser mesh, and included magnetic ones. PBEsol and RPBE repeated the main sites as single points on r²SCAN's structures, at 300 and 300 eV. The structures were scaled by 0.998 for PBEsol and 1.011 for RPBE, which brings the pure host to that functional's own volume. There is no spin–orbit coupling, and no vibration or temperature. Neighbours are listed out to 3.11 Å, or to 1.22 times the nearest one's distance if that is more.", "known_errors": "These segregation energies haven't been checked against measurements. Wider or longer cells, or denser k-meshes, moved the energies of ten substitutional solutes in nonmagnetic elemental metals by 0.005 eV (5%) on average, and at most by 0.02. Larger cells weren't tried in compounds. A search with three times the starts and no symmetry changed one of 13 cases drawn at random, none of them an interstitial, by over 0.01 eV. That was Ni in TiN, by 0.06, which can leave its site in several directions. A metal's expansion is an estimate, corrected by the finer mesh's stress and a guessed stiffness, and can differ by 0.05 Å from its relaxed structure's.", "segregation_energy_on_the_site_nearest_the_fault's_middle_eV": {"r2SCAN": 0.267, "PBEsol": 0.234, "RPBE": 0.23}, "agreement": "The methods agree on the sign. They span 0.037, or 15% of their mean size.", "lowest_site_near_the_fault": {"height_ang": -1.16, "segregation_energy_eV": {"r2SCAN": 0.093, "PBEsol": 0.067, "RPBE": 0.075}}, "sites": [{"height_ang": 1.11, "segregation_energy_eV": {"r2SCAN": 0.267, "PBEsol": 0.234, "RPBE": 0.23}, "r2SCAN": {"without_the_guest": {"neighbours_ang": "4 Si at 2.636, 4 Si at 2.745, 2 Si at 2.783", "bader_charge_e": 0.92}, "neighbours_ang": "4 Si at 2.649, 2 Si at 2.780, 4 Si at 2.828", "move_off_the_site_ang": 0.0, "bader_charge_e": 1.64, "segregation_on_the_coarser_mesh_eV": 0.226}}, {"height_ang": -1.16, "segregation_energy_eV": {"r2SCAN": 0.093, "PBEsol": 0.067, "RPBE": 0.075}, "r2SCAN": {"without_the_guest": {"neighbours_ang": "2 Si at 2.582, 2 Si at 2.677, 2 Si at 2.698, 2 Si at 2.718, 2 Si at 2.861", "bader_charge_e": 0.93}, "neighbours_ang": "2 Si at 2.646, 2 Si at 2.661, 2 Si at 2.745, 2 Si at 2.780, 2 Si at 2.905", "move_off_the_site_ang": 0.1, "bader_charge_e": 1.64, "segregation_on_the_coarser_mesh_eV": 0.047}}, {"height_ang": -3.3, "segregation_energy_eV": {"r2SCAN": 0.165}, "r2SCAN": {"without_the_guest": {"neighbours_ang": "2 Si at 2.615, 2 Si at 2.623, 4 Si at 2.713, 2 Si at 2.849", "bader_charge_e": 0.95}, "neighbours_ang": "2 Si at 2.627, 2 Si at 2.635, 2 Si at 2.732, 2 Si at 2.742, 2 Si at 2.880", "move_off_the_site_ang": 0.01, "bader_charge_e": 1.64, "segregation_on_the_coarser_mesh_eV": 0.148}}, {"height_ang": -12.06, "segregation_energy_eV": {"r2SCAN": -0.001}, "r2SCAN": {"without_the_guest": {"neighbours_ang": "4 Si at 2.604, 4 Si at 2.724, 2 Si at 2.825", "bader_charge_e": 0.94}, "neighbours_ang": "4 Si at 2.616, 4 Si at 2.730, 2 Si at 2.869", "move_off_the_site_ang": 0.0, "bader_charge_e": 1.64, "segregation_on_the_coarser_mesh_eV": -0.01}}, {"height_ang": 12.11, "role": "the reference", "stands_at_eV": 0.0, "r2SCAN": {"without_the_guest": {"neighbours_ang": "4 Si at 2.604, 4 Si at 2.724, 2 Si at 2.825", "bader_charge_e": 0.94}, "neighbours_ang": "4 Si at 2.617, 4 Si at 2.730, 2 Si at 2.867", "move_off_the_site_ang": 0.0, "bader_charge_e": 1.64}}], "change_in_the_fault's_energy_for_each_percent_of_those_sites_mJ_per_m2": {"about": "It's an estimate for dilute guests spread at random, with no segregation. One part sums the energies on the 3 atomic planes of Ta nearest the fault, and is uncertain by about 0.1, from the reference alone. The other is from the fault's own stress, as each per cent changes the lattice by +0.022%, taken as alike along all axes.", "r2SCAN": 5.4, "its_parts": {"from_the_sites": 4.3, "from_the_lattice": 1.2}}, "relaxation_volume_at_the_reference_from_the_cell's_pressure_r2SCAN_ang3": 2.8, "clean_fault_r2SCAN": {"energy_mJ_per_m2": 368, "expansion_along_the_normal_ang": 0.12, "volume_for_each_site_ang3": 14.46}, "perfect_crystal_r2SCAN": {"space_group": "P6_222 (180)", "unstrained_cell_to_which_the_indices_refer": {"a_ang": 4.776, "b_ang": 4.776, "c_ang": 6.558, "alpha": 90.0, "beta": 90.0, "gamma": 120.0}, "bulk_modulus_at_fixed_shape_and_sites_GPa": 196}, "structures_r2SCAN": {"about": "The atoms are those nearest the guest, in Å from it, with z along the fault's normal.", "cell_ang": [[9.552, 0.0, 0.0], [-4.776, 8.273, 0.0], [-1.194, 2.068, 26.35]], "at_a_height_of_1.11_ang": ["Mg 0.000 0.000 0.000", "Si 1.165 -0.722 2.266", "Si 1.176 -0.746 -2.253", "Si -1.176 0.746 -2.253", "Si -1.164 0.724 2.266", "Si -2.406 1.393 0.013", "Si 2.407 -1.394 0.015", "Si -2.450 -1.409 0.010", "Si -0.011 -2.828 0.014", "Si 2.451 1.409 0.010", "Si 0.011 2.829 0.015", "Ta 1.205 2.059 -2.274", "Ta -1.206 -2.060 -2.275", "Ta -1.197 -2.056 2.285", "Ta 1.199 2.059 2.285", "Si 1.202 -3.332 -2.225", "Si -1.202 3.332 -2.225", "Si 1.219 -3.365 2.245", "Si -1.218 3.369 2.246", "Si -3.591 -0.784 -2.238", "Si 3.591 0.785 -2.238", "Si -3.604 -0.755 2.255", "Si 3.606 0.758 2.254", "Si -0.003 -1.292 -4.436", "Si 0.001 1.294 -4.437", "Si -0.066 1.406 4.447", "Si 0.066 -1.403 4.447"], "at_the_reference": ["Mg 0.000 0.000 0.000", "Si 0.019 1.375 2.226", "Si 1.181 0.706 -2.225", "Si -1.181 -0.707 -2.225", "Si -0.022 -1.376 2.225", "Si 2.328 1.425 0.013", "Si -0.071 -2.730 -0.010", "Si -2.329 -1.426 0.013", "Si 0.070 2.730 -0.012", "Si 2.483 -1.434 0.001", "Si -2.484 1.434 0.000", "Ta -1.198 2.062 -2.196", "Ta 1.198 -2.062 -2.195", "Ta -2.384 0.006 2.199", "Ta 2.383 -0.007 2.199", "Si 2.344 2.726 2.201", "Si 1.190 3.393 -2.200", "Si -1.190 -3.394 -2.200", "Si -2.345 -2.727 2.201", "Si -3.581 0.757 -2.197", "Si -2.447 2.721 2.198", "Si 3.581 -0.757 -2.198", "Si 2.445 -2.722 2.198", "Si 1.195 0.754 4.390", "Si -1.196 -0.755 4.390", "Si 0.053 1.414 -4.392", "Si -0.052 -1.415 -4.392", "Ta 3.574 2.062 -2.185", "Ta -3.575 -2.062 -2.186", "Ta -0.001 4.127 2.189"]}, "run_times": ["r²SCAN relaxation of the perfect crystal, in the DFT code (9 atoms): 55 s on 8 vCPUs (AMD EPYC).", "a search of a boundary's structures on the learned potential PET-MAD (36 atoms): 29 s on 16 vCPUs (AMD EPYC).", "r²SCAN relaxation of a fault, with single points of it and of the perfect crystal, in the DFT code (36 atoms): 494 s on 16 vCPUs (AMD EPYC).", "a search of a guest's sites and forms on the learned potential PET-MAD (144 atoms): 63 s on 16 vCPUs (AMD EPYC).", "r²SCAN runs of the wide cell without a guest, in the DFT code, 2 runs (144 atoms): 566 to 1,024 s each on 16 vCPUs (Intel Xeon).", "r²SCAN relaxation and single point of a guest at one site, in the DFT code, 5 runs (144 atoms): 797 to 2,763 s each on 16 vCPUs (AMD EPYC, Intel Xeon).", "PBEsol search for the perfect crystal's volume, in the DFT code (9 atoms): 19 s on 8 vCPUs (AMD EPYC).", "PBEsol single points on r²SCAN's structures, in the DFT code, 3 runs (144 atoms): 638 to 1,462 s each on 16 vCPUs (AMD EPYC, Intel Xeon).", "RPBE search for the perfect crystal's volume, in the DFT code (9 atoms): 19 s on 8 vCPUs (AMD EPYC).", "RPBE single points on r²SCAN's structures, in the DFT code, 3 runs (144 atoms): 588 to 948 s each on 16 vCPUs (Intel Xeon, Intel Xeon 6975P-C)."]}